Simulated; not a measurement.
{"material": "Fm-3m CaSe(100) on P4₂/nmc ZrO₂(001)", "family": "junctions of semiconductors and insulators", "design": {"substrate": "ZrO2 P4_2/nmc", "film": "CaSe", "fit": 1}, "method": "One abrupt interface between two stoichiometric slabs in vacuum, at 0 K, with the film strained to the substrate. Each crystal was relaxed beforehand in r²SCAN+rVV10 in VASP. The learned potential PET-MAD ranked its faces and endings, and with D3 chose the arrangement, and but for a ferromagnet set the film's thinning and inner displacements and each slab's far face, which DFT holds as they are. r²SCAN+rVV10 in our DFT code (PAW, 480 eV, dipole correction) relaxed up to 6 Å on each side of the interface, and the same atoms of each slab alone, for up to three pairs of endings. The values are those of the pair with the highest work of separation less what its two cuts cost in the potential. Band edges are those of the unstrained bulk crystals in HSE06, plus any spin–orbit shift from r²SCAN in VASP, lined up by the atoms' potentials in each slab's middle, and followed to the interface along any field there.", "check_against_measurements": {"summary": "The valence offsets were compared with published measurements on 103 pairs, whatever face was measured, and the conduction offsets on 40, many of them derived from measured gaps. They were 0.91 and 0.93 eV off (root mean square). Half of the valence offsets were within 0.38 eV, but 19 missed by over 1 eV, and the worst by 3.9 eV. Sorted afterwards, those with a face that is said to be made neutral by a partly filled plane, or with a warning of a field, did no better than predicting no change, and those with a gap of over 6 eV were about 1.2 eV off. The work and the dipole are unchecked. About a fifth of the library was added after this comparison: most of its magnets, ordered alloys and semimetals, every crystal of over 24 atoms, and those with Pr, Nd or a noble gas.", "properties": {"valence offset": {"bar": "missed, with a mean error in a change of 0.92 eV, against a bar of 0.35 and 1.76 for predicting no change", "least_change_taken_as_resolved": "0.95 eV"}, "conduction offset": {"bar": "missed, with a mean error in a change of 0.70 eV, against a bar of 0.35 and 1.42 for predicting no change", "least_change_taken_as_resolved": "0.95 eV"}}}, "known_limit": "Our DFT code often warns that a k-mesh, which is shifted off Γ, lacks the crystal's symmetry. For 107 bulk crystals with that warning, the HSE06 gaps were within 0.1 eV of VASP's. Its effect on the slabs is untested.", "warnings": ["Nothing tests whether the two crystals would react, or whether this interface could be grown. Other faces, endings or oxygen contents can give very different values."], "substrate": {"formula": "ZrO2", "space_group": "P4_2/nmc", "lattice_lengths_A": [3.596, 3.596, 5.201], "face": "(001)", "cells_in_the_ending": 1, "outer_planes_before_relaxing": "O, Zr at 1.0 Å, O at 2.1 Å, O at 2.6 Å", "hse06_gap_eV": 5.69, "spin_orbit_coupling_included": true, "bare_ionisation_energy_eV": 8.89, "bare_electron_affinity_eV": 3.2}, "film": {"formula": "CaSe", "space_group": "Fm-3m", "lattice_lengths_A": [5.92, 5.92, 5.92], "face": "(100)", "cells_in_the_ending": 1, "outer_planes_before_relaxing": "CaSe, CaSe at 3.0 Å", "hse06_gap_eV": 2.85, "spin_orbit_coupling_included": true, "bare_ionisation_energy_eV": 4.9, "bare_electron_affinity_eV": 2.06}, "fit": "4 cells of CaSe(100) on 5 of ZrO₂(001), with [01-1] along [120], in 64.7 Å² and 161 atoms; the film is strained by −4.0% and −4.0% in the plane and +1.3% along its normal", "values": {"valence_offset_eV": 3.62, "conduction_offset_eV": 0.77, "work_of_separation_J_per_m2": 0.49, "shortest_distance_across_A": 2.54, "interface_dipole_eV": -0.37, "alignment": "staggered (type II), with the lower conduction edge in ZrO₂ and the higher valence edge in CaSe"}, "standard_errors": {}, "definitions": {"valence_offset_eV": "The film's valence edge less the substrate's.", "conduction_offset_eV": "The film's conduction edge less the substrate's.", "work_of_separation_J_per_m2": "The energy to part the interface into two relaxed slabs, with the film still strained.", "shortest_distance_across_A": "The shortest distance between an atom of the substrate and one of the film.", "interface_dipole_eV": "How far joining raises the film's levels against the substrate's, from where a common vacuum level puts them."}, "search": ["the learned potential PET-MAD, with D3's dispersion, relaxed 32 placings, and has a work of separation of 0.63 J/m² for this one", "ZrO₂ ends, before relaxing and in one cell of its face, in O, Zr at 1.0 Å, O at 2.1 Å, O at 2.6 Å", "CaSe ends, before relaxing and in one cell of its face, in CaSe, CaSe at 3.0 Å"], "other_endings": [], "bonding": "shortest distance across 2.54 Å (Ca–O, the film's atom first); contacts within 1.17 times their covalent radii and 0.7 Å of both atoms' shortest: Ca–O 6.2 per nm² at 2.54–2.62 Å, Se–Zr 1.5 per nm² at 2.84 Å", "structure": {"cell_A": [[3.596, 7.192, 0.0], [-7.192, 3.596, 0.0], [0.0, 0.0, 51.2]], "symbols": "O Zr O O Zr O O Zr O O Zr O O Zr O O Zr O O Zr O O Zr O O Zr O O Zr O O Zr O O Zr O O Zr O O Zr O O Zr O O Zr O O Zr O O Zr O O Zr O O Zr O O Zr O O Zr O O Zr O O Zr O O Zr O O Zr O O Zr O O Zr O O Zr O O Zr O O Zr O O Zr O O Zr O O Zr O O Zr O Ca Se Ca Se Ca Se Ca Se Ca Se Ca Se Ca Se Ca Se Ca Se Ca Se Ca Se Ca Se Ca Se Ca Se Ca Se Ca Se Ca Se Ca Se Ca Se Ca Se Ca Se Ca Se Ca Se Ca Se Ca Se Ca Se Ca Se Ca Se", "substrate_atoms": 105, "positions_from_the_learned_potential_A": [[-1.82, 3.6, 6.53], [-1.81, 5.4, 7.47], [-3.61, 5.4, 8.41], [-1.81, 3.6, 9.14], [-3.61, 3.6, 10.11], [-3.6, 5.4, 11.12], [-1.8, 3.6, 11.72], [-1.8, 5.39, 12.73], [-3.6, 5.39, 13.77], [-1.8, 3.6, 14.29], [-3.6, 3.6, 15.33], [-3.6, 5.39, 16.38], [-1.8, 3.6, 16.89], [-1.8, 5.39, 17.93], [-3.59, 5.42, 18.98], [-1.82, 3.62, 19.56], [-3.61, 3.63, 20.55], [-3.81, 5.49, 21.54], [-2.16, 3.62, 22.31], [-2.03, 5.44, 23.19], [-3.93, 5.67, 24.19], [-1.82, 7.2, 6.53], [-1.81, 9.0, 7.47], [-3.61, 9.0, 8.41], [-1.81, 7.2, 9.14], [-3.61, 7.19, 10.11], [-3.6, 8.99, 11.12], [-1.8, 7.19, 11.72], [-1.8, 8.99, 12.73], [-3.6, 8.99, 13.77], [-1.8, 7.19, 14.29], [-3.6, 7.19, 15.33], [-3.6, 8.99, 16.38], [-1.8, 7.19, 16.89], [-1.8, 8.99, 17.93], [-3.6, 9.04, 18.98], [-1.81, 7.24, 19.55], [-3.58, 7.27, 20.55], [-3.67, 9.02, 21.58], [-1.98, 7.24, 22.3], [-1.74, 9.01, 23.19], [-3.44, 9.27, 24.21], [-5.41, 3.6, 6.53], [-5.41, 5.4, 7.47], [-0.02, 1.81, 8.41], [-5.41, 3.6, 9.14], [3.58, 7.19, 10.11], [-0.01, 1.8, 11.12], [-5.4, 3.6, 11.72], [-5.39, 5.39, 12.73], [0.0, 1.8, 13.77], [-5.39, 3.6, 14.29], [0.0, 0.0, 15.33], [0.0, 1.8, 16.38], [-5.39, 3.6, 16.89], [-5.39, 5.39, 17.93], [0.01, 1.84, 18.95], [-5.4, 3.63, 19.53], [-3.57, 10.75, 20.52], [-0.18, 1.81, 21.48], [-5.43, 3.6, 22.21], [-5.57, 5.45, 23.06], [-0.15, 1.74, 24.01], [1.78, 3.6, 6.53], [1.78, 5.4, 7.47], [-0.02, 5.4, 8.41], [1.78, 3.6, 9.14], [-0.02, 3.6, 10.11], [-0.01, 5.4, 11.12], [1.8, 3.6, 11.72], [1.8, 5.39, 12.73], [0.0, 5.39, 13.77], [-5.39, 7.19, 14.29], [0.0, 3.6, 15.33], [0.0, 5.39, 16.38], [-5.39, 7.19, 16.89], [1.8, 5.39, 17.93], [0.0, 5.42, 18.98], [1.79, 3.66, 19.58], [-0.01, 3.66, 20.53], [-0.45, 5.39, 21.49], [1.54, 3.77, 22.37], [1.76, 5.4, 23.54], [-0.33, 5.19, 24.18], [1.78, 7.2, 6.53], [-1.81, 1.8, 7.47], [-3.61, 1.81, 8.41], [1.78, 7.2, 9.14], [-0.02, 7.19, 10.11], [-0.01, 8.99, 11.12], [1.8, 7.19, 11.72], [-1.8, 1.8, 12.73], [-3.6, 1.8, 13.77], [1.8, 7.19, 14.29], [0.0, 7.19, 15.33], [-3.6, 1.8, 16.38], [1.8, 7.19, 16.89], [-1.8, 1.8, 17.93], [-3.6, 1.84, 18.97], [1.79, 7.21, 19.6], [-0.02, 7.14, 20.56], [-0.08, 8.95, 21.54], [1.54, 7.02, 22.4], [-1.88, 1.76, 23.06], [0.06, 8.84, 24.21], [-0.95, 4.55, 44.54], [1.75, 5.45, 44.67], [1.75, 5.45, 41.65], [-0.95, 4.55, 41.61], [-0.95, 4.55, 38.64], [1.75, 5.44, 38.64], [1.75, 5.44, 35.64], [-0.95, 4.55, 35.64], [-0.95, 4.55, 32.65], [1.75, 5.44, 32.65], [1.74, 5.44, 29.62], [-0.94, 4.56, 29.67], [-0.91, 4.53, 26.58], [1.73, 5.45, 26.43], [0.85, 8.14, 44.54], [-0.05, 1.85, 44.67], [-0.05, 1.85, 41.65], [0.85, 8.14, 41.61], [0.85, 8.14, 38.64], [-0.05, 1.85, 38.64], [-0.05, 1.85, 35.64], [0.85, 8.14, 35.64], [0.85, 8.14, 32.65], [-0.05, 1.85, 32.65], [-0.05, 1.85, 29.71], [0.84, 8.13, 29.67], [0.78, 8.23, 26.58], [-0.04, 1.85, 26.92], [-4.54, 6.35, 44.54], [-1.85, 7.25, 44.67], [-1.85, 7.25, 41.65], [-4.54, 6.35, 41.61], [-4.54, 6.34, 38.64], [-1.85, 7.24, 38.64], [-1.85, 7.24, 35.64], [-4.54, 6.34, 35.64], [-4.54, 6.34, 32.65], [-1.85, 7.24, 32.65], [-1.85, 7.24, 29.58], [-4.54, 6.36, 29.68], [-4.49, 6.26, 26.56], [-1.86, 7.24, 26.58], [-2.75, 9.94, 44.54], [-3.64, 3.65, 44.67], [-3.64, 3.65, 41.65], [-2.75, 9.94, 41.61], [-2.75, 9.94, 38.64], [-3.65, 3.65, 38.64], [-3.65, 3.65, 35.64], [-2.75, 9.94, 35.64], [-2.75, 9.94, 32.65], [-3.65, 3.65, 32.65], [-3.65, 3.65, 29.63], [-2.76, 9.92, 29.67], [-2.79, 9.95, 26.59], [-3.65, 3.65, 26.77]], "relaxed_positions_A": [[-1.82, 3.6, 6.53], [-1.81, 5.4, 7.47], [-3.61, 5.4, 8.41], [-1.81, 3.6, 9.14], [-3.61, 3.6, 10.11], [-3.6, 5.4, 11.12], [-1.8, 3.6, 11.72], [-1.8, 5.39, 12.73], [-3.6, 5.39, 13.77], [-1.8, 3.6, 14.29], [-3.6, 3.6, 15.33], [-3.6, 5.39, 16.38], [-1.8, 3.6, 16.89], [-1.8, 5.39, 17.93], [-3.59, 5.39, 18.96], [-1.82, 3.59, 19.55], [-3.61, 3.63, 20.57], [-3.77, 5.49, 21.53], [-2.14, 3.63, 22.32], [-2.04, 5.45, 23.22], [-3.95, 5.71, 24.18], [-1.82, 7.2, 6.53], [-1.81, 9.0, 7.47], [-3.61, 9.0, 8.41], [-1.81, 7.2, 9.14], [-3.61, 7.19, 10.11], [-3.6, 8.99, 11.12], [-1.8, 7.19, 11.72], [-1.8, 8.99, 12.73], [-3.6, 8.99, 13.77], [-1.8, 7.19, 14.29], [-3.6, 7.19, 15.33], [-3.6, 8.99, 16.38], [-1.8, 7.19, 16.89], [-1.8, 8.99, 17.93], [-3.6, 9.02, 18.96], [-1.82, 7.22, 19.53], [-3.58, 7.27, 20.56], [-3.57, 9.03, 21.55], [-1.94, 7.23, 22.3], [-1.74, 9.01, 23.21], [-3.44, 9.29, 24.18], [-5.41, 3.6, 6.53], [-5.41, 5.4, 7.47], [-0.02, 1.81, 8.41], [-5.41, 3.6, 9.14], [3.58, 7.19, 10.11], [-0.01, 1.8, 11.12], [-5.4, 3.6, 11.72], [-5.39, 5.39, 12.73], [0.0, 1.8, 13.77], [-5.39, 3.6, 14.29], [0.0, 0.0, 15.33], [0.0, 1.8, 16.38], [-5.39, 3.6, 16.89], [-5.39, 5.39, 17.93], [0.0, 1.81, 18.92], [-5.4, 3.6, 19.53], [-3.57, 10.76, 20.52], [-0.15, 1.81, 21.46], [-5.38, 3.61, 22.21], [-5.57, 5.46, 23.05], [-0.13, 1.74, 23.98], [1.78, 3.6, 6.53], [1.78, 5.4, 7.47], [-0.02, 5.4, 8.41], [1.78, 3.6, 9.14], [-0.02, 3.6, 10.11], [-0.01, 5.4, 11.12], [1.8, 3.6, 11.72], [1.8, 5.39, 12.73], [0.0, 5.39, 13.77], [-5.39, 7.19, 14.29], [0.0, 3.6, 15.33], [0.0, 5.39, 16.38], [-5.39, 7.19, 16.89], [1.8, 5.39, 17.93], [0.0, 5.39, 18.96], [1.79, 3.64, 19.57], [-0.02, 3.67, 20.53], [-0.43, 5.39, 21.48], [1.58, 3.79, 22.33], [1.74, 5.4, 23.56], [-0.32, 5.17, 24.15], [1.78, 7.2, 6.53], [-1.81, 1.8, 7.47], [-3.61, 1.81, 8.41], [1.78, 7.2, 9.14], [-0.02, 7.19, 10.11], [-0.01, 8.99, 11.12], [1.8, 7.19, 11.72], [-1.8, 1.8, 12.73], [-3.6, 1.8, 13.77], [1.8, 7.19, 14.29], [0.0, 7.19, 15.33], [-3.6, 1.8, 16.38], [1.8, 7.19, 16.89], [-1.8, 1.8, 17.93], [-3.6, 1.81, 18.94], [1.78, 7.18, 19.58], [-0.03, 7.14, 20.57], [-0.06, 8.95, 21.52], [1.59, 7.01, 22.36], [-1.87, 1.76, 23.05], [0.09, 8.79, 24.19], [-0.96, 4.55, 44.52], [1.74, 5.45, 44.65], [1.74, 5.45, 41.63], [-0.96, 4.55, 41.59], [-0.96, 4.55, 38.62], [1.74, 5.44, 38.62], [1.74, 5.44, 35.62], [-0.96, 4.55, 35.62], [-0.96, 4.55, 32.63], [1.74, 5.44, 32.63], [1.73, 5.44, 29.66], [-0.95, 4.56, 29.63], [-0.92, 4.53, 26.62], [1.72, 5.45, 26.4], [0.84, 8.14, 44.52], [-0.06, 1.85, 44.65], [-0.06, 1.85, 41.63], [0.84, 8.14, 41.59], [0.84, 8.14, 38.62], [-0.06, 1.85, 38.62], [-0.06, 1.85, 35.62], [0.84, 8.14, 35.62], [0.84, 8.14, 32.63], [-0.06, 1.85, 32.63], [-0.06, 1.85, 29.69], [0.83, 8.12, 29.62], [0.77, 8.21, 26.6], [-0.06, 1.85, 26.88], [-4.56, 6.35, 44.52], [-1.86, 7.24, 44.65], [-1.86, 7.24, 41.63], [-4.56, 6.35, 41.59], [-4.56, 6.34, 38.62], [-1.86, 7.24, 38.62], [-1.86, 7.24, 35.62], [-4.56, 6.34, 35.62], [-4.56, 6.34, 32.63], [-1.86, 7.24, 32.63], [-1.86, 7.24, 29.6], [-4.55, 6.36, 29.62], [-4.51, 6.27, 26.58], [-1.87, 7.24, 26.48], [-2.76, 9.94, 44.52], [-3.66, 3.65, 44.65], [-3.66, 3.65, 41.63], [-2.76, 9.94, 41.59], [-2.76, 9.94, 38.62], [-3.66, 3.65, 38.62], [-3.66, 3.65, 35.62], [-2.76, 9.94, 35.62], [-2.76, 9.94, 32.63], [-3.66, 3.65, 32.63], [-3.66, 3.65, 29.63], [-2.77, 9.92, 29.62], [-2.81, 9.95, 26.61], [-3.66, 3.65, 26.68]], "largest_force_eV_per_A": 0.032}, "notes_on_the_results": {"warnings": ["In the slab of CaSe, the elements' potentials have shifted from the bulk's by amounts that differ by 0.36 eV, and their mean places its edges."]}, "run_times": ["structure search with the learned potential PET-MAD and D3 (161 atoms): 329 s on 16 vCPUs (AMD EPYC).", "r²SCAN+rVV10 potentials and edges of a bulk crystal in our DFT code, 2 runs (2 to 6 atoms): 4 to 9 s each on 16 vCPUs (AMD EPYC).", "HSE06 band edges of a bulk crystal in our DFT code, 2 runs (2 to 6 atoms): 5 to 6 s each on 16 vCPUs (AMD EPYC).", "r²SCAN+rVV10 relaxation of a slab in our DFT code, 3 runs (56 to 161 atoms): 39 to 587 s each on 16 vCPUs (AMD EPYC, Intel Xeon).", "r²SCAN+rVV10 single point of a slab in our DFT code, 3 runs (56 to 161 atoms): 37 to 882 s each on 16 vCPUs (AMD EPYC, Intel Xeon)."]}